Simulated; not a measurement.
{"property": "nucleation of a metal on a surface: a small cluster, flat against heaped", "metal": "Ag", "atoms": 2, "substrate": "bare TiN(100)", "series": ["Ag clusters on bare TiN(100), by the number of atoms", "Clusters of 2 atoms on bare TiN(100), by the metal", "Clusters of 2 Ag atoms, by the substrate"], "slab": "The slab was cut from the bulk crystal, with 4 atomic layers. The lowest 2 are held at the bulk's places. Its cell has 104 atoms. ", "method": "Plane-wave PAW DFT, with a dipole correction, a 3×3 k-mesh and 0.15 eV of Gaussian smearing, from which the energies are extrapolated to none. r²SCAN+rVV10 (cutoff 510 eV) chose the structures. RPBE (510 eV) and PBEsol (510 eV) relaxed those again wherever they give a value, with no wider search. All are on r²SCAN+rVV10's lattice. In the DFT code each final energy had a search for lower electronic states with collinear spins, which doesn't try every magnetic order. There is no spin–orbit, zero-point or thermal term, and no vibrations were calculated. The free atom is in each method's lowest state, which needn't be the real atom's.", "search": "The learned potentials PET-MAD-S v1.6.0 and PET-OMat-S v1.0.0 (with D3) and a third one relaxed 350 random, grown and altered starts, and any that split or came within 4.3 Å of its periodic image was dropped. r²SCAN+rVV10 at 450 eV on a 2×2 k-mesh shifted off Γ began to relax 13 of their low structures, and went on with 8, of which 4 had the full settings. A potential also chose some of the relaxations' steps, but every structure here ends on DFT's own forces (at most 0.06 eV/Å, or 0.08 in the other relaxed methods).", "definitions": "A cluster is heaped if an atom sits on top of others, or stands over 1.2 Å above one and clearly further from the slab, so an upright one counts. Any other is called flat, and can be tilted, puckered or even three-dimensional. Either may be a saddle. One under which a bond of the slab has parted counts apart, as reacted. Reactions, alloying and defects weren't searched for. But for their difference, the energies are of the lower of flat and heaped, and a positive binding is a gain.", "known_errors": "This method missed our own marks against measurements. In r²SCAN+rVV10, dimers' binding on metals had a median error of 47% (0.09 eV; always guessing the measured median gives 34%), too strong in 6 of 14, with the right sign in 10 of 11 changes over 0.1 eV. Lone atoms' binding, nearly all on metals, had a median error of 26% (0.53 eV; always guessing the measured median gives 15%), too strong in 21 of 26, with the right sign in 48 of 62 changes over 0.1 eV. Whether the flat cluster of six is the lower gave the observed wetting in 50 of 59 pairs, and wrongly said 'wets' in 9 and 'does not wet' in 0, while guessing that metals alone are wetted gets 50. No nitride, silica or passivated face was among these. A search of twice the effort from another seed, on 25 random pairs of this sort, ended over 0.1 eV lower for 8 of 129 structures and as much higher for 1 (by at most 1.2 eV, or 11% of that one's binding against free atoms). It found 6 forms that the first hadn't, and missed 3. With a denser mesh (and a metal one layer thicker) or a wider sheet, the binding per atom of 12 clusters of four against free atoms moved by at most 0.09 eV (2%). Heaped less flat moved by at most 0.11 eV (10% of its mean size), but for one case whose new search missed the lowest heap, by 2.0 eV.", "doubts": ["Some of these results are doubtful; see the notes after them."], "energies_eV": {"heaped less flat, for the whole cluster (positive if flat is lower)": {"r²SCAN+rVV10": 0.32, "RPBE": 0.03, "PBEsol": 0.17}, "binding per atom, against lone adatoms": {"r²SCAN+rVV10": 0.2, "RPBE": 0.11, "PBEsol": 0.22}, "binding of the last atom, against a lone adatom": {"r²SCAN+rVV10": 0.39, "RPBE": 0.22, "PBEsol": 0.44}, "energy per atom over the bulk metal": {"r²SCAN+rVV10": 1.4, "RPBE": 0.95, "PBEsol": 1.4}, "binding per atom, against free atoms": {"r²SCAN+rVV10": 1.77, "RPBE": 1.06, "PBEsol": 1.68}}, "agreement_on_the_sign": {"heaped less flat, for the whole cluster (positive if flat is lower)": "too close to tell, as a value is within 0.05 eV of zero", "binding per atom, against lone adatoms": "all 3 methods agree"}, "structures_in_r²SCAN+rVV10": {"surface_cell_ang": [[10.77, 0.0], [0.0, 10.77]], "flat": {"shape": "a line", "raised_atoms": 0, "distances_between_neighbours_ang": [2.7], "each_atom's_nearest_in_the_slab_ang": ["Ti 2.82, N 2.87, N 2.98, Ti 3.00", "Ti 2.82, N 2.90, N 2.96, Ti 3.02"], "heights_over_the_clean_slab's_highest_atom_but_H_ang": [2.43, 2.44], "largest_move_of_a_slab_atom_but_H_ang": 0.11, "bader_charge_e": -0.48, "atoms'_Hirshfeld_moments_muB": [0.0, 0.0], "moment_of_the_cell_muB": 0.0, "work_function_eV": 3.53, "binding_within_the_cluster_lifted_off_and_frozen_eV": 1.69, "binding_of_that_frozen_cluster_to_the_slab_eV": 1.84, "distance_to_its_periodic_image_ang": 8.5, "atoms_from_its_middle_ang": ["Ag -1.17 0.68 0.00", "Ag 1.17 -0.68 0.00"], "nearest_slab_atoms_ang": ["Ti 0.03 0.02 -2.48", "N -2.06 -0.43 -2.49", "N 2.12 0.46 -2.49", "N 0.42 -2.08 -2.49", "N -0.37 2.12 -2.49", "Ti -2.46 1.68 -2.52", "Ti 2.51 -1.64 -2.53"]}, "heaped": {"shape": "a line", "raised_atoms": 1, "distances_between_neighbours_ang": [2.53], "each_atom's_nearest_in_the_slab_ang": ["N 2.18", "N 4.71"], "heights_over_the_clean_slab's_highest_atom_but_H_ang": [2.15, 4.68], "largest_move_of_a_slab_atom_but_H_ang": 0.04, "bader_charge_e": -0.19, "atoms'_Hirshfeld_moments_muB": [0.0, 0.0], "moment_of_the_cell_muB": 0.0, "work_function_eV": 3.35, "binding_within_the_cluster_lifted_off_and_frozen_eV": 1.78, "binding_of_that_frozen_cluster_to_the_slab_eV": 1.44, "distance_to_its_periodic_image_ang": 10.8, "atoms_from_its_middle_ang": ["Ag 0.02 0.01 -1.26", "Ag -0.02 -0.01 1.26"], "nearest_slab_atoms_ang": ["N 0.04 0.02 -3.44", "Ti -2.06 -0.40 -3.56", "Ti 0.46 -2.08 -3.56", "Ti -0.38 2.13 -3.56", "Ti 2.15 0.44 -3.56"]}}, "lone_adatom": {"binding_against_the_free_atom_eV": {"r²SCAN+rVV10": 1.57, "RPBE": 0.96, "PBEsol": 1.46}, "in_r²SCAN+rVV10": {"each_atom's_nearest_in_the_slab_ang": ["Ti 2.88, Ti 2.89, N 2.93, N 2.93"], "heights_over_the_clean_slab's_highest_atom_but_H_ang": [2.41], "largest_move_of_a_slab_atom_but_H_ang": 0.09, "bader_charge_e": -0.41, "atoms'_Hirshfeld_moments_muB": [0.0], "moment_of_the_cell_muB": 0.0, "work_function_eV": 3.42}}, "free_atom's_unpaired_electrons": {"r²SCAN+rVV10": 1.0, "RPBE": 1.0, "PBEsol": 1.0}, "bulk_metal_cohesive_energy_eV": {"r²SCAN+rVV10": 3.17, "RPBE": 2.02, "PBEsol": 3.09}, "clean_slab_in_r²SCAN+rVV10": {"work_function_eV": 2.77}, "notes_on_the_results": {"doubts": ["The program questioned the state or energy of the heaped cluster in RPBE (density_in_vacuum)."]}, "run_times": ["relaxations with a learned potential, and not DFT, 6 runs (105 to 106 atoms): 1 to 8 s each on one shared H100.", "search for a cluster's structures on the learned potential PET-MAD-S v1.6.0, 2 runs (105 to 106 atoms): 129 to 289 s each on 8 vCPUs (AMD EPYC).", "search for a cluster's structures on the learned potential PET-OMat-S v1.0.0, 2 runs (105 to 106 atoms): 181 to 317 s each on 8 vCPUs (AMD EPYC).", "r²SCAN+rVV10 points of a first look at a cluster, in the DFT code, 7 runs (105 to 106 atoms): 68 to 166 s each on 8 vCPUs (AMD EPYC, Intel Xeon).", "r²SCAN+rVV10 points of a first look at a cluster (first steps chosen on PET-MAD-S v1.6.0, corrected to them), in the DFT code, 5 runs (105 to 106 atoms): 77 to 102 s each on 8 vCPUs (AMD EPYC).", "r²SCAN+rVV10 points of a first look at a cluster (first steps chosen on PET-OMat-S v1.0.0, corrected to them), in the DFT code, 8 runs (105 to 106 atoms): 80 to 188 s each on 8 vCPUs (AMD EPYC, Intel Xeon).", "r²SCAN+rVV10 points that relax a cluster (first steps chosen on PET-OMat-S v1.0.0, corrected to them), in the DFT code (106 atoms): 259 s on 8 vCPUs (AMD EPYC).", "r²SCAN+rVV10 points that relax a cluster, with the search for lower states (first steps chosen on PET-OMat-S v1.0.0, corrected to them), in the DFT code, 2 runs (106 atoms): 664 to 800 s each on 32 vCPUs (AMD EPYC, Intel Xeon).", "r²SCAN+rVV10 points that relax a cluster, with the search for lower states (first steps chosen on PET-MAD-S v1.6.0, corrected to them), in the DFT code, 3 runs (105 to 106 atoms): 425 to 655 s each on 32 vCPUs (AMD EPYC).", "r²SCAN+rVV10 points that relax a cluster, with the search for lower states, in the DFT code (106 atoms): 494 s on 32 vCPUs (AMD EPYC).", "RPBE points that relax a cluster, with the search for lower states (first steps chosen on PET-OMat-S v1.0.0, corrected to them), in the DFT code (106 atoms): 319 s on 32 vCPUs (AMD EPYC).", "PBEsol points that relax a cluster, with the search for lower states (first steps chosen on PET-OMat-S v1.0.0, corrected to them), in the DFT code (106 atoms): 204 s on 32 vCPUs (AMD EPYC).", "r²SCAN+rVV10 single points of a cluster lifted off its slab, with the search for lower states, in the DFT code, 2 runs (2 atoms): 22 to 59 s each on 8 vCPUs (AMD EPYC, Intel Xeon).", "RPBE points that relax a cluster, with the search for lower states (first steps chosen on PET-MAD-S v1.6.0, corrected to them), in the DFT code, 2 runs (105 to 106 atoms): 222 to 353 s each on 32 vCPUs (AMD EPYC).", "PBEsol points that relax a cluster, with the search for lower states (first steps chosen on PET-MAD-S v1.6.0, corrected to them), in the DFT code, 2 runs (105 to 106 atoms): 219 to 524 s each on 32 vCPUs (AMD EPYC).", "r²SCAN+rVV10 relaxation of a clean slab (104 atoms): 848 s on 16 vCPUs (AMD EPYC).", "test of whether clusters break a slab's bonds, on the learned potential PET-MAD-S v1.6.0 (108 atoms): 120 s on 4 vCPUs (AMD EPYC).", "test of whether clusters break a slab's bonds, on the learned potential PET-OMat-S v1.0.0 (108 atoms): 112 s on 4 vCPUs (AMD EPYC).", "drawing of a cluster's random starts, 14 runs (105 to 110 atoms): 2 to 6 s each on 4 vCPUs (AMD EPYC).", "RPBE relaxation of a clean slab, 2 runs (104 atoms): 47 to 375 s each on 16 vCPUs (AMD EPYC).", "PBEsol relaxation of a clean slab, 2 runs (104 atoms): 39 to 333 s each on 16 vCPUs (AMD EPYC).", "r²SCAN+rVV10 single point of a clean slab, with the search for lower states, in the DFT code (104 atoms): 805 s on 16 vCPUs (AMD EPYC).", "r²SCAN+rVV10 states of a free atom in the DFT code (1 atoms): 31 s on 8 vCPUs (AMD EPYC).", "r²SCAN+rVV10 relaxation of a bulk metal in the DFT code (1 atoms): 9 s on 8 vCPUs (AMD EPYC).", "RPBE single point of a clean slab, with the search for lower states, in the DFT code (104 atoms): 346 s on 16 vCPUs (AMD EPYC).", "RPBE states of a free atom in the DFT code (1 atoms): 11 s on 8 vCPUs (AMD EPYC).", "RPBE relaxation of a bulk metal in the DFT code (1 atoms): 8 s on 8 vCPUs (AMD EPYC).", "PBEsol single point of a clean slab, with the search for lower states, in the DFT code (104 atoms): 349 s on 16 vCPUs (AMD EPYC).", "PBEsol states of a free atom in the DFT code (1 atoms): 12 s on 8 vCPUs (AMD EPYC).", "PBEsol relaxation of a bulk metal in the DFT code (1 atoms): 8 s on 8 vCPUs (AMD EPYC)."]}